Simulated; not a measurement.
{"series": "Adsorption of the hydrogen halides on chlorinated monoclinic HfO₂(-111), with 2.3 terminal Cl and 6.9 bridging Cl per nm², beyond DFT", "what_changes": "the halogen", "about": "These values are gathered from the members' own records, and the series may have further members that aren't given here. A pair of members is compared in the methods that have both. The methods disagree on it if two put it in opposite orders, each by more than any stated margin, and it's otherwise too close to tell if one is within that margin. Signs are counted likewise. A percentage is null where the mean size is within the margin. Agreement between methods doesn't show that they're right.", "quantities": [{"quantity": "adsorption energy, in eV", "methods_and_checks": ["Plane-wave PAW DFT, with one adsorbate in a periodic slab's cell. A learned potential proposed the poses, r²SCAN+rVV10 relaxed the best, and the other functionals took its lowest structure, which they relaxed again on metals and left as it was elsewhere, so another form may be lower in them. Each value is for the lowest structure found in which the adsorbate stays whole, counted from the clean slab and the free adsorbate, and is negative for binding. A member that reacted in every start, or in effect in its lowest structure, is missing. Reactions weren't searched for and no barrier was calculated, so a member with no remark on a lower product may be only metastable too. Members can also differ in their cell, as each one's coverage shows, and unlike surfaces in their slab's thickness and in how fully they're ended. The methods beyond DFT are single points on r²SCAN+rVV10's structures. The RPA takes the whole slab and PBEsol's orbitals, and rSE adds renormalised single excitations. A CCSD(T)-corrected value is RPA+rSE's on the slab, or failing that r²SCAN+rVV10's, plus CCSD(T)'s difference from it on a capped cluster."], "members": [{"member": "HF", "note": "0.8 per nm²; hydrogen-bonded; the search also met a lower product of a reaction, at -0.87 eV in r²SCAN+rVV10; in r²SCAN+rVV10 its class is unchecked against measurements; in RPA+rSE its class is unchecked against measurements", "RPA+rSE": -0.36, "RPA": -0.25, "r²SCAN+rVV10": -0.38, "rev-vdW-DF2": -0.32, "RPBE-D3": -0.27, "HSE06-D3": -0.33, "ωB97M-V": -0.34}, {"member": "HCl", "note": "0.8 per nm²; hydrogen-bonded; in r²SCAN+rVV10 its class is unchecked against measurements; in RPA+rSE its class is unchecked against measurements", "RPA+rSE": -0.26, "RPA": -0.2, "r²SCAN+rVV10": -0.28, "rev-vdW-DF2": -0.26, "RPBE-D3": -0.25, "HSE06-D3": -0.32, "ωB97M-V": -0.28}], "agreement": {"margin": 0.05, "all methods": {"on_each_member's_sign": {"agree": 2, "disagree": 0}, "on_each_pair's_order": {"agree": 0, "disagree": 0, "too_close_to_tell": 1}}, "RPA against RPA+rSE": {"on_each_member's_sign": {"agree": 2, "disagree": 0}, "on_each_pair's_order": {"agree": 0, "disagree": 0, "too_close_to_tell": 1}, "mean_difference": 0.085, "mean_absolute_difference_as_percent_of_the_mean_size": 27.4, "mean_absolute_difference_in_changes_between_members_as_percent_of_their_mean_size": 50.0}, "r²SCAN+rVV10 against RPA+rSE": {"on_each_member's_sign": {"agree": 2, "disagree": 0}, "on_each_pair's_order": {"agree": 1, "disagree": 0}, "mean_difference": -0.02, "mean_absolute_difference_as_percent_of_the_mean_size": 6.5, "mean_absolute_difference_in_changes_between_members_as_percent_of_their_mean_size": 0.0}, "rev-vdW-DF2 against RPA+rSE": {"on_each_member's_sign": {"agree": 2, "disagree": 0}, "on_each_pair's_order": {"agree": 1, "disagree": 0}, "mean_difference": 0.02, "mean_absolute_difference_as_percent_of_the_mean_size": 6.5, "mean_absolute_difference_in_changes_between_members_as_percent_of_their_mean_size": 40.0}, "RPBE-D3 against RPA+rSE": {"on_each_member's_sign": {"agree": 2, "disagree": 0}, "on_each_pair's_order": {"agree": 0, "disagree": 0, "too_close_to_tell": 1}, "mean_difference": 0.05, "mean_absolute_difference_as_percent_of_the_mean_size": 16.1, "mean_absolute_difference_in_changes_between_members_as_percent_of_their_mean_size": 80.0}, "HSE06-D3 against RPA+rSE": {"on_each_member's_sign": {"agree": 2, "disagree": 0}, "on_each_pair's_order": {"agree": 0, "disagree": 0, "too_close_to_tell": 1}, "mean_difference": -0.015, "mean_absolute_difference_as_percent_of_the_mean_size": 14.5, "mean_absolute_difference_in_changes_between_members_as_percent_of_their_mean_size": 90.0}, "ωB97M-V against RPA+rSE": {"on_each_member's_sign": {"agree": 2, "disagree": 0}, "on_each_pair's_order": {"agree": 1, "disagree": 0}, "mean_difference": 0.0, "mean_absolute_difference_as_percent_of_the_mean_size": 6.5, "mean_absolute_difference_in_changes_between_members_as_percent_of_their_mean_size": 40.0}}}]}